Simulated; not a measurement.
{"formula": "ScIr2Ga4", "space_group": "R-3m", "property": "plasma frequency and Fermi velocity", "method": {"name": "r²SCAN", "program": "The DFT code and BoltzTraP2 26.3.1", "known_error": "In our tests on 28 metals, its plasma frequencies missed the measured ones by 13% in the median and were mostly too high, most of all in the magnets Fe and FeSn, at 1.7 and 2.6 times the measured."}, "notes": ["BoltzTraP2 interpolated the bands from 213 irreducible k-points. The sums over the Fermi surface are at 300 K, without spin–orbit coupling. The plasma frequency is Drude's, unscreened. All electrons are taken to have one mean free path λ, which isn't calculated. Correlations that make electrons heavier are left out."], "structure": {"cell": {"a": 4.316, "c": 20.858}, "sites": [["Sc", "3a", 0, 0, 0], ["Ir", "6c", 0, 0, 0.2549], ["Ga", "6c", 0, 0, 0.1343], ["Ga", "6c", 0, 0, 0.3932]], "relaxed_in": "r²SCAN", "starting_structure": "a guess, made by putting other elements into another crystal's structure, and relaxing or resizing it with learned potentials"}, "values": {"plasma_frequency_eV": 5.73, "rms_fermi_velocity_1e5_m_per_s": 6.94, "resistivity_times_mean_free_path_1e-16_ohm_m2": 10.9, "lowest_plasma_frequency_eV": 3.9, "highest_plasma_frequency_eV": 6.46, "resistivity_times_mean_free_path_along_best_axis_1e-16_ohm_m2": 8.76, "resistivity_times_mean_free_path_along_worst_axis_1e-16_ohm_m2": 21.3}, "ground_state": {"method": "r²SCAN", "program": "dft", "energy_above_hull_meV_per_atom": 5, "magnetic_order": "none"}, "notes_on_the_results": {"notes": ["The plasma frequency is 6.46 eV in the ab plane and 3.90 along c, with a root mean square of 5.73. On their own k-mesh, these sums have 0.42 states per eV and atom at the Fermi level.", "The resistivity times λ is 8.76 × 10⁻¹⁶ Ω m² in the ab plane and 21.3 along c, with a harmonic mean of 10.9."]}, "run_times": {"this_property": ["r²SCAN single point with band energies, 2 runs (7 atoms, 500 k-points): 12 s (bands at 98 k-points) and 15 s (bands at 213 k-points) on 4 vCPUs (AMD EPYC).", "r²SCAN single point with band energies (7 atoms, 500 k-points, bands at 320 k-points): 9 s on 16 vCPUs (AMD EPYC).", "BoltzTraP2, band interpolation and Boltzmann transport, 2 runs (7 atoms, 5 bands): 7 s (98 irreducible k-points) and 7 s (213 irreducible k-points) on 4 vCPUs (AMD EPYC).", "Together these used 5.1 vCPU-minutes."]}}